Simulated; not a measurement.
{"reaction": "InCl3 + HCOOH → In(HCOO)Cl2 + HCl", "what": "Protolysis in the gas: the HCOO of HCOOH takes the place of Cl on In, and that leaves with its H.", "abbreviations": {"HCOO": "formate"}, "about": "One reaction of two uncharged molecules in the gas. The first is a precursor for atomic layer or chemical vapour deposition, a fragment of one or the product of its earlier exchanges, and the other a co-reactant, etchant, by-product or radical that it may meet. Such reactions run where doses overlap, and are only analogues of those on a surface. The reaction was listed by rule, so the same pair may react faster in another way, and its molecules may never have been made. Each is taken as a monomer, though some, such as BH3 and many of Al's, dimerise. Formulas show which atoms are joined, and no multiple bonds.", "method": {"program": "PySCF 2.15.1, in Gaussian basis sets with density fitting. Elements beyond Kr have scalar-relativistic core potentials, and lighter ones no relativity.", "search": "The learned potential OrbMol-v2 searched each molecule's shapes, conformers and spins. It sought the path from random guesses with the bonds half made, and by drawing the free molecules together, and followed each saddle down on both sides. Isomers of one complex are taken to interconvert freely.", "structures": "The lowest few forms of each molecule and the lowest path's saddles were relaxed in ωB97X-D3(BJ), in def2-TZVP with def2-SVP on C and H. So were that path's intermediates, and the reactants' complex and the deepest one where the potential binds them by over 34 kJ/mol, in one whole spin. That functional also gave the harmonic vibrations (by finite differences), the dipoles, the Mayer bond orders and the Hirshfeld charges, whose free atoms are spherical, spin-restricted Hartree–Fock ones.", "energies": "Single points on those structures in def2-TZVPD, with no counterpoise correction. ωB97M-V is the main method, and each molecule has the spin that is lowest in it. Open shells are unrestricted, and so is a singlet saddle, pair's complex or molecule with a partly filled d shell, where ωB97X-D3(BJ) finds that lower. Those states were tested for stability only in that functional, from which the others start. The d⁰ molecules of Cr, Ru and Os were tested too, unless a doubt says otherwise, but are taken as open shells only where all four functionals prefer that by 8 kJ/mol or more, since exact exchange favours it. Other singlet molecules are restricted and untested. r²SCAN has no exact exchange, and usually puts barriers too low. Spin–orbit coupling is left out, but for the levels of free O, OH and halogen atoms, which are from separate first-order PBE0 runs in our DFT code.", "CCSD(T)": "On restricted Hartree–Fock orbitals with a frozen core, in def2-TZVPP, plus MP2's change on going to def2-QZVPP. It isn't extrapolated to a complete basis. Transition metals' outer s and p shells, and the d shells of Ga to Br and In to I, are correlated in these valence bases with no counterpoise correction, which overbinds their saddles and complexes (by up to 26 kJ/mol, or 39%, in a few tests in MP2).", "thermal_terms": "Ideal gases at 1 bar, of rigid rotors with unscaled harmonic vibrations, each in one conformer. The entropy of modes under about 100 cm⁻¹ is damped by Grimme's formula. All the methods share these terms.", "rates": "Transition-state theory from the free reactants over each saddle, with Eckart's tunnelling. That is in series with their meeting, as hard spheres 5 Å across, and with the products' parting, by detailed balance with such a meeting (or for a single product, with its falling apart at kT/h). They're forward rates, in the limit of high pressure, with any complex in a steady state. An error of 10 kJ/mol changes one eightfold at 300 °C. The shared entropies' error can be tenfold too, and isn't in the spread."}, "known_errors": ["Against measurements on small molecules, ωB97M-V missed three of our five marks. Its reaction enthalpies are off by 7 kJ/mol on average (8%) in 27 cases with no transition metal, which passed, and by 20 (24%) in 14 with one, which missed. Its 16 rates of abstraction are off threefold on average, which passed. Its 12 other rates are off twentyfold, and their changes between like cases by 106%, which missed. The worst are its only two of transition metals: Ti(NMe2)4 with NH3 is ten million times too slow, for no known reason, and Fe(CO)4 with H2, which changes spin, 20,000 times too fast. Its 20 activation energies are off by 7 kJ/mol (42%), which missed. In that order CCSD(T), which lacks that Ti case, is off by 6%, 16%, elevenfold, eightfold and 21%. Four more cases have no calculated rate. Nearly all the rates are of silanes and germanes, and none is of Mo, W, Ru, Rh or Ir, nor of an exchange between centres, a silylation, an addition to an oxo or a transfer of O.", "In 47 random cases with a rate, most of them small, a separate search from other random starts gave one over ten times higher in 1 (2%), by 300,000 times, and over ten times lower in 2.", "DFT refines only the potential's lowest saddle for a stage, unless that fails. "], "molecules": {"InCl3": {"spin": "singlet", "reacting_bonds": ["In–Cl 2.28 Å, order 1.06"], "charges_e": ["In +0.67"], "dipole_D": 0.01, "symmetry_number": 6}, "HCOOH": {"spin": "singlet", "reacting_bonds": ["H–O 0.97 Å, order 0.95"], "dipole_D": 1.52, "symmetry_number": 1}, "In(HCOO)Cl2": {"spin": "singlet", "reacting_bonds": ["In–O 2.18 Å, order 0.49; summed over that group's 2 donor atoms, 0.98"], "charges_e": ["In +0.70"], "dipole_D": 2.3, "symmetry_number": 2}, "HCl": {"spin": "singlet", "reacting_bonds": ["H–Cl 1.28 Å, order 0.99"], "dipole_D": 1.26, "symmetry_number": 1}}, "reaction_enthalpy_at_298_K_kJ_mol": {"ωB97M-V": -3.8, "PW6B95-D3(BJ)": 0.5, "PBE0-D3(BJ)": 3.5, "r²SCAN-D4": -6.3, "CCSD(T)": -12.1, "range": "15.6 kJ/mol, of values near zero", "signs": "differ"}, "of_which_zero_point_kJ_mol": -10.6, "reaction_entropy_at_298_K_J_mol_K": -24.3, "ωB97M-V_reaction_free_energy_at_1_bar_kJ_mol": {"100 °C": 5.5, "200 °C": 7.9, "300 °C": 10.3, "400 °C": 12.5}, "paths": [{"whole_spin": "singlet", "tries": 192, "path": "The lowest found. A lower one may exist.", "stages": [{"saddle_between": "the reactants' complex and the products' complex, by descents in DFT", "imaginary_mode_cm-1": "124i", "enthalpy_over_the_free_reactants_at_298_K_kJ_mol": {"ωB97M-V": -9.1, "PW6B95-D3(BJ)": -2.3, "PBE0-D3(BJ)": -4.7, "r²SCAN-D4": -16.1, "CCSD(T)": -14.5, "range": "13.8 kJ/mol, 148% of their mean size", "signs": "agree"}, "of_which_zero_point_kJ_mol": -6.8, "entropy_at_298_K_J_mol_K": -156.2, "parting": ["In–Cl 2.68 Å, order 0.37", "H–O 1.82 Å, order 0.04"], "forming": ["In–O 2.10 Å, order 0.59; summed over that group's 2 donor atoms, 0.81", "H–Cl 1.31 Å, order 0.89"], "charge_on_the_first_reactants_atoms_e": 0.13, "structure_Å": "In 0.00 0.00 0.00; Cl 1.59 -0.48 1.58; Cl -2.26 -0.07 0.39; Cl 0.12 2.68 -0.08; O 0.36 -0.84 -1.89; C 1.27 -0.09 -2.39; H 1.65 -0.39 -3.39; O 1.72 0.91 -1.81; H 1.05 2.37 -0.95"}], "lowest_complexes_found": [{"what": "the reactants' complex", "enthalpy_over_the_free_reactants_at_298_K_kJ_mol": {"ωB97M-V": -98.3, "PW6B95-D3(BJ)": -89.5, "PBE0-D3(BJ)": -96.5, "r²SCAN-D4": -101.2, "range": "11.7 kJ/mol, 12% of their mean size", "signs": "agree"}, "entropy_at_298_K_J_mol_K": -154.5, "parting": ["In–Cl 2.36 Å, order 0.82", "H–O 1.00 Å, order 0.86"], "forming": ["In–O 2.22 Å, order 0.34", "H–Cl 2.06 Å, order 0.17"], "charge_on_the_first_reactants_atoms_e": -0.16}]}], "rates": {"°C": [100, 200, 300, 400], "log10_rate_constant_cm3_per_molecule_and_s": {"ωB97M-V": [-13.4, -13.5, -13.5, -13.5], "PW6B95-D3(BJ)": [-14.3, -14.2, -14.2, -14.1], "PBE0-D3(BJ)": [-14.0, -14.0, -13.9, -13.9], "r²SCAN-D4": [-12.4, -12.7, -12.9, -13.0], "CCSD(T)": [-12.6, -12.9, -13.1, -13.1], "range": [1.9, 1.5, 1.3, 1.1]}, "ωB97M-V_log10_chance_per_collision": [-3.9, -4.1, -4.2, -4.2], "ωB97M-V_limited_at_300_°C_by": "a saddle", "ωB97M-V_tunnelling_factor_at_the_highest_saddle": [1.0, 1.0, 1.0, 1.0]}, "doubts": ["Some of these results are doubtful; see the notes after them."], "notes_on_the_results": {"doubts": ["Its highest saddle lies below the free reactants in electronic energy, where transition-state theory overstates the rate. No barrier was sought on the way into the complex before it."]}, "run_times": ["search over shapes, conformers and spins, with the learned potential OrbMol-v2, 4 runs (2 to 7 atoms): 10 to 30 s each on 4 vCPUs (AMD EPYC).", "ωB97X-D3(BJ) relaxations and vibrations, and single points in four functionals, in PySCF, 2 runs (4 to 7 atoms): 74 to 245 s each on 8 vCPUs (AMD EPYC).", "ωB97X-D3(BJ) relaxations and vibrations, and single points in four functionals, in PySCF, 2 runs (2 to 5 atoms): 8 to 63 s each on 4 vCPUs (AMD EPYC).", "search for a reaction's path, with the learned potential OrbMol-v2, 2 runs (9 atoms): 192 to 266 s each on 16 vCPUs (AMD EPYC).", "ωB97X-D3(BJ) saddle search and vibrations, and single points in four functionals, in PySCF (9 atoms): 1,358 s on 8 vCPUs (AMD EPYC).", "ωB97X-D3(BJ) relaxation of a complex, its vibrations, and single points in four functionals, in PySCF (9 atoms): 691 s on 8 vCPUs (AMD EPYC).", "CCSD(T) in a triple-zeta basis, and MP2 in that and a quadruple-zeta one, in PySCF (9 atoms): 1,048 s on 16 vCPUs (Intel Xeon).", "CCSD(T) in a triple-zeta basis, and MP2 in that and a quadruple-zeta one, in PySCF, 2 runs (4 to 7 atoms): 120 to 408 s each on 8 vCPUs (AMD EPYC).", "CCSD(T) in a triple-zeta basis, and MP2 in that and a quadruple-zeta one, in PySCF, 2 runs (2 to 5 atoms): 4 to 26 s each on 4 vCPUs (AMD EPYC)."]}